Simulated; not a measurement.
{"subject": "Diffusion of S along the coincidence interface of Rh(111) with Al-terminated α-Al2O3(0001)", "series": ["Solutes and the host's own atoms diffusing along the coincidence interface of Rh(111) with Al-terminated α-Al2O3(0001), in which the moving element changes", "Diffusion of S along interfaces of Rh (fcc), in which the liner or cap changes"], "method": "Plane-wave PAW r²SCAN, at a cutoff of 540 eV, with no spin–orbit coupling, zero-point energy, tunnelling or entropy. The periodic cell has 164 sites and one defect, 9.3 Å from its images. Its size is fixed, as are the atoms at its second interface, 15.2 Å away through the Rh and 9.7 Å on the other side. The perfect crystal's cell has 108 sites, and meshes that are about as dense. A learned potential proposed the defect's forms and the hops between them, some of several atoms at once, from 4.5 Å into the Rh, where heights are negative, to 1.0 Å beyond the interface. The guest wasn't tried on the sites of the Al2O3 or inside that, where it may lie lower. An optimiser of ours then relaxed on r²SCAN's forces the forms that might be lowest, and the forms and saddles of the lowest routes, aiming at 0.03 eV/Å, on 6 k-points and with a Gaussian smearing of 0.25 eV. Those runs had no spin. It passed by those of the host's hops that the potential, corrected by the case's DFT results, put about 0.3 eV or more under their route's top. For some lesser hop it found only a path that stays under the route's top, and no saddle. Hops in which atoms pass from site to site in a ring round the cell were left out. Each relaxed hop was traced from end to end, in steps that move no atom by more than about 1 Å, so a short one may have no points but its ends and its top. No frequencies were calculated. Each energy is a single point on 33 k-points, with a search for lower electronic states, extrapolated from a smearing of 0.15 eV. There the program solves a few k-points and interpolates to the rest, and the search's trials take a coarser mesh. The other methods are such single points on r²SCAN's deciding structures, on 33 k-points, scaled to their own volume of Rh: PBEsol (510 eV, lengths × 0.9943) and RPBE (510 eV, lengths × 1.0142). Lengths, charges and moments are r²SCAN's. A route is a chain of hops that carries S on without end, at least partly along the named direction, and its migration barrier is its highest point over that defect's lowest form. A guest and its vacancy or extra atom travel together, within about half the cell's width, so routes on which they part are left out. Each activation energy counts from the lowest state in its own cell, so where the interface binds the mover it can have a higher one than the crystal and still carry more. An activation energy adds the cost of forming that defect from the lowest state of S in the same cell, with the host's atoms taken from or given to the perfect crystal.", "known_errors": "In random cases without a gap, a second search, twice as hard and on another potential, changed the easiest direction's value by 0.03 eV on average (2% of the mean value), and by over 0.1 eV in 4 of 32, and the other direction's by 0.02 eV on average (1% of the mean value), and by over 0.1 eV in 3 of 32. In tests, mostly of metals' grain boundaries, a new search in a cell of about twice the area changed the easiest direction's value by 0.15 eV on average (8% of the mean value), and by over 0.1 eV in 7 of 12, and the other direction's by 0.13 eV on average (6% of the mean value), and by over 0.1 eV in 3 of 11. One ordered boundary or interface at 0 K isn't a real one, which is more disordered and has many routes.", "lab_check": "This sort missed its lab check, of activation energies along wires' interfaces. Differences between liners or caps were off by 0.39 eV, or 128% of their measured size. Real liners and caps are often amorphous, and ours are crystals.", "clean_interface": {"method": "r²SCAN", "surface_cells_of_wire_and_partner": [3, 1], "angle_between_their_shortest_lattice_vectors_deg": 30.0, "wire_strain_percent": 0, "partner_principal_strains_percent": [-2.2, -2.2], "wire_thickness_A": 15.2, "partner_thickness_A": 9.7, "wire_atoms_in_a_full_layer": 12, "wire_atoms_added_at_the_interface": 0, "wires_outer_layers": [{"atoms": 12, "spacing_from_the_partners_first_layer_A": 1.94}], "pairs_across_the_interface": {"Rh-Al": {"shortest_A": 2.54, "within_3.16_A": {"pairs_per_nm2": 16.0, "mean_A": 2.54}}, "Rh-O": {"shortest_A": 2.33, "within_2.5_A": {"pairs_per_nm2": 16.0, "mean_A": 2.33}}}, "work_of_separation_J_m2": 1.43, "work_of_parting_one_layer_within_the_wire_J_m2": 4.7, "found_by": "learned potentials' searches over translations and the number of the wire's atoms, with the lowest forms relaxed in r²SCAN. The orientation and termination were chosen, and the interface was kept sharp.", "works_between_the_materials": "They're of this form in a slab with the oxide's far face bare, since a second interface raises them."}, "in_the_perfect_crystal": [{"defect": "S on a site", "searched": {"PET-MAD": {"starts": 5, "forms": 1}, "r²SCAN": {"forms": 1}}, "forms": [{"form": "A", "S": {"neighbours_A": {"Rh": [2.34, 2.34, 2.34, 2.34]}, "next_atom_beyond_those_A": 2.76, "Voronoi_volume_A3": 13.6, "from_the_nearest_Rh_site_A": 0.58, "Bader_charge_e": -0.33}, "over_the_lowest_form_eV": {"r²SCAN": 0.0}}], "lowest_form_over_the_lowest_state_of_S_here_eV": {"r²SCAN": 0.0, "PBEsol": 0.0, "RPBE": 0.0}}, {"defect": "S in place of Rh, with one Rh vacancy", "searched": {"PET-MAD": {"starts": 20, "forms": 13, "paths": 156}, "r²SCAN": {"forms": 2, "paths": 9}}, "forms": [{"form": "A", "S": {"neighbours_A": {"Rh": [2.31, 2.31, 2.32, 2.32]}, "next_atom_beyond_those_A": 2.85, "Voronoi_volume_A3": 15.9, "from_the_nearest_Rh_site_A": 0.9, "Bader_charge_e": -0.32}, "emptiest_Rh_site_before_it_was_emptied": {"neighbours_A": {"Rh": [2.69, 2.69, 2.69, 2.69, 2.69, 2.69, 2.69, 2.69, 2.69, 2.69, 2.69, 2.69]}, "next_atom_beyond_those_A": 3.8, "Voronoi_volume_A3": 13.7}, "nearest_atom_to_that_site_now_A": 1.79, "S_to_that_A": 1.79, "over_the_lowest_form_eV": {"r²SCAN": 0.0}}, {"form": "B", "S": {"neighbours_A": {"Rh": [2.29, 2.3, 2.43, 2.45]}, "next_atom_beyond_those_A": 2.74, "Voronoi_volume_A3": 14.9, "from_the_nearest_Rh_site_A": 0.53, "Bader_charge_e": -0.34}, "emptiest_Rh_site_before_it_was_emptied": {"neighbours_A": {"Rh": [2.69, 2.69, 2.69, 2.69, 2.69, 2.69, 2.69, 2.69, 2.69, 2.69, 2.69, 2.69]}, "next_atom_beyond_those_A": 3.8, "Voronoi_volume_A3": 13.7}, "nearest_atom_to_that_site_now_A": 2.56, "S_to_that_A": 2.56, "over_the_lowest_form_eV": {"r²SCAN": 0.26}}], "lowest_form_over_the_lowest_state_of_S_here_eV": {"r²SCAN": 1.12, "PBEsol": 1.4, "RPBE": 1.12}, "main_hops": [{"hop": 1, "between_forms": ["B", "A"], "atoms_that_move_A": [["S", 1.69]], "S_at_the_top": {"neighbours_A": {"Rh": [2.27, 2.32, 2.45, 2.57, 2.66, 2.82, 2.86]}, "next_atom_beyond_those_A": 2.94, "Voronoi_volume_A3": 15.0, "Bader_charge_e": -0.35}, "top_over_its_two_ends_eV": {"r²SCAN": [0.0, 0.26]}, "top_over_the_lowest_form_eV": {"r²SCAN": 0.26}}, {"hop": 2, "between_forms": ["B", "A"], "atoms_that_move_A": [["Rh", 2.6]], "Rh_at_the_top": {"neighbours_A": {"S": [2.23], "Rh": [2.47, 2.56, 2.64, 2.64, 2.84]}, "next_atom_beyond_those_A": 3.09, "Voronoi_volume_A3": 17.2, "Bader_charge_e": 0.13}, "top_over_its_two_ends_eV": {"r²SCAN": [0.79, 1.05]}, "top_over_the_lowest_form_eV": {"r²SCAN": 1.05}}], "lowest_route_in_any_direction": {"hops_in_a_repeat": 6, "repeat_A": 2.69, "highest_hop": 2, "migration_barrier_eV": {"r²SCAN": 1.05, "PBEsol": 1.11, "RPBE": 0.96}}}, {"defect": "S as an interstitial, or on a site beside an interstitial Rh atom", "searched": {"PET-MAD": {"starts": 45, "forms": 3, "paths": 24}, "r²SCAN": {"forms": 2, "paths": 1}}, "forms": [{"form": "A", "S": {"neighbours_A": {"Rh": [2.13, 2.13, 2.13, 2.13, 2.13, 2.13]}, "next_atom_beyond_those_A": 3.34, "Voronoi_volume_A3": 9.7, "from_the_nearest_Rh_site_A": 1.9, "Bader_charge_e": -0.2}, "over_the_lowest_form_eV": {"r²SCAN": 0.0}}, {"form": "B", "S": {"neighbours_A": {"Rh": [2.04, 2.04, 2.04, 2.04]}, "next_atom_beyond_those_A": 3.17, "Voronoi_volume_A3": 11.7, "from_the_nearest_Rh_site_A": 1.64, "Bader_charge_e": -0.05}, "over_the_lowest_form_eV": {"r²SCAN": 1.39}}], "lowest_form_over_the_lowest_state_of_S_here_eV": {"r²SCAN": 0.86, "PBEsol": 1.03, "RPBE": 0.73}, "main_hops": [{"hop": 1, "between_forms": ["B", "A"], "atoms_that_move_A": [["S", 1.64]], "S_at_the_top": {"neighbours_A": {"Rh": [2.01, 2.01, 2.02, 2.27]}, "next_atom_beyond_those_A": 2.66, "Voronoi_volume_A3": 10.9, "Bader_charge_e": -0.14}, "top_over_its_two_ends_eV": {"r²SCAN": [0.48, 1.87]}, "top_over_the_lowest_form_eV": {"r²SCAN": 1.87}}], "lowest_route_in_any_direction": {"hops_in_a_repeat": 2, "repeat_A": 2.69, "highest_hop": 1, "migration_barrier_eV": {"r²SCAN": 1.87, "PBEsol": 1.97, "RPBE": 1.74}}}], "at_the_interface": [{"defect": "S on a site", "searched": {"PET-MAD": {"starts": 20, "forms": 5}, "r²SCAN": {"forms": 1}}, "forms": [{"form": "A", "S": {"height_A": -1.33, "neighbours_A": {"Rh": [2.31, 2.33, 2.35, 2.36]}, "next_atom_beyond_those_A": 2.66, "Voronoi_volume_A3": 13.4, "from_the_nearest_Rh_site_A": 0.5, "moment_muB": -0.0}, "over_the_lowest_form_eV": {"r²SCAN": 0.0}}], "lowest_form_over_the_lowest_state_of_S_here_eV": {"r²SCAN": 0.0, "PBEsol": 0.0, "RPBE": 0.0}}, {"defect": "S in place of Rh, with one Rh vacancy", "searched": {"PET-MAD": {"starts": 82, "forms": 54, "paths": 173}, "r²SCAN": {"forms": 11, "paths": 10, "further_tops_looked_at": 2}}, "forms": [{"form": "A", "S": {"height_A": -1.33, "neighbours_A": {"Rh": [2.29, 2.33, 2.35, 2.42, 2.65, 2.74], "O": [2.83]}, "next_atom_beyond_those_A": 2.91, "Voronoi_volume_A3": 14.6, "from_the_nearest_Rh_site_A": 0.47, "Bader_charge_e": -0.38, "moment_muB": -0.0}, "emptiest_Rh_site_before_it_was_emptied": {"height_A": -0.97, "neighbours_A": {"O": [2.33], "Al": [2.54], "Rh": [2.61, 2.61, 2.62, 2.62, 2.66, 2.67, 2.71, 2.84, 2.84]}, "next_atom_beyond_those_A": 3.47, "Voronoi_volume_A3": 13.5}, "nearest_atom_to_that_site_now_A": 2.37, "S_to_that_A": 2.58, "over_the_lowest_form_eV": {"r²SCAN": 0.0}}, {"form": "B", "S": {"height_A": -1.33, "neighbours_A": {"Rh": [2.3, 2.33, 2.33, 2.41]}, "next_atom_beyond_those_A": 2.66, "Voronoi_volume_A3": 14.5, "from_the_nearest_Rh_site_A": 0.47, "Bader_charge_e": -0.38, "moment_muB": 0.0}, "emptiest_Rh_site_before_it_was_emptied": {"height_A": -0.97, "neighbours_A": {"O": [2.33], "Al": [2.54], "Rh": [2.61, 2.61, 2.62, 2.62, 2.66, 2.67, 2.71, 2.84, 2.84]}, "next_atom_beyond_those_A": 3.47, "Voronoi_volume_A3": 13.5}, "nearest_atom_to_that_site_now_A": 2.38, "S_to_that_A": 2.6, "over_the_lowest_form_eV": {"r²SCAN": 0.04}}, {"form": "C", "S": {"height_A": -1.36, "neighbours_A": {"Rh": [2.3, 2.33, 2.38, 2.52, 2.67, 2.84, 2.88, 2.92], "Al": [2.65], "O": [2.86]}, "next_atom_beyond_those_A": 3.39, "Voronoi_volume_A3": 14.1, "from_the_nearest_Rh_site_A": 0.48, "Bader_charge_e": -0.51, "moment_muB": -0.0}, "emptiest_Rh_site_before_it_was_emptied": {"height_A": -0.97, "neighbours_A": {"O": [2.33], "Al": [2.54], "Rh": [2.61, 2.61, 2.62, 2.62, 2.66, 2.67, 2.71, 2.84, 2.84]}, "next_atom_beyond_those_A": 3.47, "Voronoi_volume_A3": 13.5}, "nearest_atom_to_that_site_now_A": 2.38, "S_to_that_A": 2.6, "over_the_lowest_form_eV": {"r²SCAN": 0.27}}, {"form": "D", "S": {"height_A": -1.36, "neighbours_A": {"Rh": [2.3, 2.34, 2.38, 2.51, 2.66, 2.84, 2.89, 2.92], "Al": [2.66], "O": [2.85]}, "next_atom_beyond_those_A": 3.38, "Voronoi_volume_A3": 14.1, "from_the_nearest_Rh_site_A": 0.48, "Bader_charge_e": -0.5, "moment_muB": 0.0}, "emptiest_Rh_site_before_it_was_emptied": {"height_A": -0.97, "neighbours_A": {"O": [2.33], "Al": [2.54], "Rh": [2.61, 2.61, 2.62, 2.62, 2.66, 2.67, 2.71, 2.84, 2.84]}, "next_atom_beyond_those_A": 3.47, "Voronoi_volume_A3": 13.5}, "nearest_atom_to_that_site_now_A": 2.37, "S_to_that_A": 2.6, "over_the_lowest_form_eV": {"r²SCAN": 0.28}}, {"form": "E", "S": {"height_A": -1.36, "neighbours_A": {"Rh": [2.3, 2.31, 2.39, 2.39]}, "next_atom_beyond_those_A": 2.68, "Voronoi_volume_A3": 14.6, "from_the_nearest_Rh_site_A": 0.48, "Bader_charge_e": -0.39, "moment_muB": -0.0}, "emptiest_Rh_site_before_it_was_emptied": {"height_A": -3.13, "neighbours_A": {"Rh": [2.69, 2.69, 2.69, 2.69, 2.69, 2.69, 2.69, 2.69, 2.69, 2.71, 2.71, 2.71]}, "next_atom_beyond_those_A": 3.71, "Voronoi_volume_A3": 13.8}, "nearest_atom_to_that_site_now_A": 2.61, "S_to_that_A": 2.61, "over_the_lowest_form_eV": {"r²SCAN": 0.83}}, {"form": "F", "S": {"height_A": -1.38, "neighbours_A": {"Rh": [2.22, 2.24, 2.35, 2.35, 2.37, 2.6]}, "next_atom_beyond_those_A": 2.84, "Voronoi_volume_A3": 12.6, "from_the_nearest_Rh_site_A": 0.54, "Bader_charge_e": -0.34, "moment_muB": -0.0}, "emptiest_Rh_site_before_it_was_emptied": {"height_A": -3.13, "neighbours_A": {"Rh": [2.69, 2.69, 2.69, 2.69, 2.69, 2.69, 2.69, 2.69, 2.69, 2.71, 2.71, 2.71]}, "next_atom_beyond_those_A": 3.71, "Voronoi_volume_A3": 13.8}, "nearest_atom_to_that_site_now_A": 1.54, "S_to_that_A": 2.63, "host_atoms_well_off_their_sites": 1, "over_the_lowest_form_eV": {"r²SCAN": 0.9}}], "lowest_form_over_the_lowest_state_of_S_here_eV": {"r²SCAN": 0.47, "PBEsol": 0.55, "RPBE": 0.35}, "main_hops": [{"hop": 1, "between_forms": ["D", "C"], "atoms_that_move_A": [["S", 2.3]], "S_at_the_top": {"height_A": -1.24, "neighbours_A": {"Rh": [2.17, 2.23, 2.47], "Al": [2.34]}, "next_atom_beyond_those_A": 2.78, "Voronoi_volume_A3": 15.9, "Bader_charge_e": -0.61, "moment_muB": 0.0}, "top_over_its_two_ends_eV": {"r²SCAN": [0.41, 0.41]}, "top_over_the_lowest_form_eV": {"r²SCAN": 0.69}}, {"hop": 2, "between_forms": ["one that isn't listed", "C"], "atoms_that_move_A": [["Rh", 1.5]], "Rh_at_the_top": {"height_A": -2.17, "neighbours_A": {"S": [2.24], "Rh": [2.51, 2.59, 2.67, 2.77, 2.87, 2.94], "Al": [2.97]}, "next_atom_beyond_those_A": 3.03, "Voronoi_volume_A3": 16.6, "Bader_charge_e": -0.0, "moment_muB": 0.01}, "top_over_the_lowest_form_eV": {"r²SCAN": 1.07}}, {"hop": 3, "between_forms": ["B", "one that isn't listed"], "atoms_that_move_A": [["Rh", 2.43]], "Rh_at_the_top": {"height_A": -0.8, "neighbours_A": {"S": [2.23], "Rh": [2.46, 2.79], "O": [2.58, 2.58, 2.9], "Al": [2.88]}, "next_atom_beyond_those_A": 3.16, "Voronoi_volume_A3": 17.0, "Bader_charge_e": 0.27, "moment_muB": 0.59}, "top_over_the_lowest_form_eV": {"r²SCAN": 1.09}}, {"hop": 4, "between_forms": ["E", "one that isn't listed"], "atoms_that_move_A": [["Rh", 1.34]], "Rh_at_the_top": {"height_A": -1.34, "neighbours_A": {"S": [2.3], "Al": [2.54], "Rh": [2.56, 2.59, 2.61, 2.62, 2.7, 2.93, 3.07], "O": [2.87]}, "next_atom_beyond_those_A": 3.43, "Voronoi_volume_A3": 15.3, "Bader_charge_e": -0.16, "moment_muB": -0.0}, "top_over_the_lowest_form_eV": {"r²SCAN": 1.11}}, {"hop": 5, "between_forms": ["E", "F"], "atoms_that_move_A": [["Rh", 1.34]], "Rh_at_the_top": {"height_A": -1.34, "neighbours_A": {"S": [2.3], "Al": [2.54], "Rh": [2.56, 2.6, 2.61, 2.63, 2.7, 2.93, 3.05], "O": [2.87]}, "next_atom_beyond_those_A": 3.44, "Voronoi_volume_A3": 15.3, "Bader_charge_e": -0.16, "moment_muB": 0.0}, "top_over_its_two_ends_eV": {"r²SCAN": [0.29, 0.21]}, "top_over_the_lowest_form_eV": {"r²SCAN": 1.11}}], "lowest_route_along_[-101]": {"hops_in_a_repeat": 9, "repeat_A": {"[-101]": 4.03, "[1-21]": 2.33}, "highest_hop": 5, "migration_barrier_eV": {"r²SCAN": 1.11, "PBEsol": 1.29, "RPBE": 1.07}}, "lowest_route_along_[1-21]": {"hops_in_a_repeat": 9, "repeat_A": {"[-101]": 4.03, "[1-21]": 2.33}, "highest_hop": 5, "migration_barrier_eV": {"r²SCAN": 1.11, "PBEsol": 1.29, "RPBE": 1.07}}}, {"defect": "S as an interstitial, or on a site beside an interstitial Rh atom", "searched": {"PET-MAD": {"starts": 125, "forms": 37, "paths": 952}, "r²SCAN": {"forms": 5, "paths": 7, "further_tops_looked_at": 4}}, "forms": [{"form": "A", "S": {"height_A": -1.45, "neighbours_A": {"Rh": [2.1, 2.22, 2.25, 2.26, 2.27]}, "next_atom_beyond_those_A": 2.76, "Voronoi_volume_A3": 12.0, "from_the_nearest_Rh_site_A": 0.83, "Bader_charge_e": -0.28, "moment_muB": -0.0}, "Rh_atom_farthest_off_a_site": {"height_A": -0.09, "neighbours_A": {"O": [1.97, 2.22], "S": [2.1], "Rh": [2.36, 2.52]}, "next_atom_beyond_those_A": 2.66, "Voronoi_volume_A3": 11.7, "from_the_nearest_Rh_site_A": 1.32}, "S_to_that_A": 2.1, "host_atoms_well_off_their_sites": 2, "over_the_lowest_form_eV": {"r²SCAN": 0.0}}, {"form": "B", "S": {"height_A": -1.91, "neighbours_A": {"Rh": [2.12, 2.13, 2.13, 2.17, 2.17, 2.18]}, "next_atom_beyond_those_A": 3.18, "Voronoi_volume_A3": 9.9, "from_the_nearest_Rh_site_A": 1.74, "Bader_charge_e": -0.18, "moment_muB": -0.0}, "host_atoms_well_off_their_sites": 2, "over_the_lowest_form_eV": {"r²SCAN": 0.03}}, {"form": "C", "S": {"height_A": -1.99, "neighbours_A": {"Rh": [2.12, 2.13, 2.14, 2.14, 2.14, 2.19]}, "next_atom_beyond_those_A": 3.18, "Voronoi_volume_A3": 9.8, "from_the_nearest_Rh_site_A": 1.7, "Bader_charge_e": -0.17, "moment_muB": -0.0}, "host_atoms_well_off_their_sites": 1, "over_the_lowest_form_eV": {"r²SCAN": 0.1}}, {"form": "D", "S": {"height_A": -1.9, "neighbours_A": {"Rh": [2.11, 2.11, 2.12, 2.14, 2.22, 2.24]}, "next_atom_beyond_those_A": 3.11, "Voronoi_volume_A3": 10.0, "from_the_nearest_Rh_site_A": 1.76, "Bader_charge_e": -0.2, "moment_muB": 0.0}, "host_atoms_well_off_their_sites": 1, "over_the_lowest_form_eV": {"r²SCAN": 0.26}}], "main_hops": [{"hop": 1, "between_forms": ["C", "D"], "atoms_that_move_A": [["S", 2.56]], "S_at_the_top": {"height_A": -1.47, "neighbours_A": {"Rh": [2.08, 2.19, 2.2, 2.41, 2.42, 2.45]}, "next_atom_beyond_those_A": 2.83, "Voronoi_volume_A3": 11.9, "Bader_charge_e": -0.28, "moment_muB": -0.0}, "top_over_its_two_ends_eV": {"r²SCAN": [0.75, 0.59]}, "top_over_the_lowest_form_eV": {"r²SCAN": 0.85}}], "lowest_route_along_[-101]": {"hops_in_a_repeat": 5, "repeat_A": {"[-101]": 4.03, "[1-21]": 2.33}, "highest_hop": 1, "migration_barrier_eV": {"r²SCAN": 0.85, "PBEsol": 0.83, "RPBE": 0.78}}, "lowest_route_along_[1-21]": {"hops_in_a_repeat": 5, "repeat_A": {"[-101]": 4.03, "[1-21]": 2.33}, "highest_hop": 1, "migration_barrier_eV": {"r²SCAN": 0.85, "PBEsol": 0.83, "RPBE": 0.78}}}], "result": {"in the perfect crystal": {"carried_in_r²SCAN_by": "S in place of Rh, with one Rh vacancy", "activation_energy_eV": {"r²SCAN": 2.17, "PBEsol": 2.51, "RPBE": 2.08}}, "along [-101]": {"carried_in_r²SCAN_by": "S in place of Rh, with one Rh vacancy", "activation_energy_eV": {"r²SCAN": 1.59, "PBEsol": 1.83, "RPBE": 1.42}}, "along [1-21]": {"carried_in_r²SCAN_by": "S in place of Rh, with one Rh vacancy", "activation_energy_eV": {"r²SCAN": 1.59, "PBEsol": 1.83, "RPBE": 1.42}}, "segregation_energy_eV_negative_if_bound": {"r²SCAN": -1.15, "PBEsol": -1.26, "RPBE": -1.13}, "easiest_top_over_the_lowest_state_in_the_perfect_crystal_eV": {"r²SCAN": 0.44, "PBEsol": 0.57, "RPBE": 0.29}, "easiest_direction_less_the_perfect_crystal_eV": {"r²SCAN": -0.58, "PBEsol": -0.67, "RPBE": -0.65}, "agreement": "The methods agree on the sign. In r²SCAN, PBEsol and RPBE the activation energy is lower along the interface. They span 0.09 eV, or 13% of the largest.", "with_the_segregation_energy_counted": {"about": "That difference plus the segregation energy is the change in the activation energy of the flux of S, while it's dilute and in equilibrium with the perfect crystal. A strongly bound one soon fills its sites, and then gains less.", "easiest_direction_less_the_perfect_crystal_eV": {"r²SCAN": -1.73, "PBEsol": -1.93, "RPBE": -1.78}, "agreement": "The methods agree on the sign. In r²SCAN, PBEsol and RPBE that flux has a lower activation energy along the interface. They span 0.20 eV, or 10% of the largest."}, "log10_rates": {"about": "The common logarithm of (kT/h) exp(−E/kT), per second, with that activation energy as E. The prefactor is assumed, and entropies and correlation are left out, so it may be off by a few powers of ten.", "at_100_C": {"easiest direction": {"r²SCAN": -8.6, "PBEsol": -11.8, "RPBE": -6.3, "spread": 5.5}, "perfect crystal": {"r²SCAN": -16.4, "PBEsol": -21.0, "RPBE": -15.2, "spread": 5.8}}, "at_400_C": {"easiest direction": {"r²SCAN": 1.2, "PBEsol": -0.6, "RPBE": 2.5, "spread": 3.1}, "perfect crystal": {"r²SCAN": -3.1, "PBEsol": -5.6, "RPBE": -2.4, "spread": 3.2}}}}, "structures": {"of": "S in place of Rh, with one Rh vacancy, at the interface, relaxed in r²SCAN", "cell_A": [[8.0621, 4.6546, 0.0], [-8.0621, 4.6546, 0.0], [0.0, 0.0, 24.9]], "interface_at_z_A": 12.45, "symbols": "O O O Al O O O Al O O O Al O O O Al Rh Rh Rh Rh Rh Rh Rh Rh Rh Rh Rh Rh Al O O O Al Al O O O Al Al O O O Al Al Al O O O Al Al O O O Al Al O O O Al Al Al O O O Al Al O O O Al Al O O O Al Al Al O O O Al Al O O O Al Al O O O Al Al Rh Rh Rh Rh Rh Rh Rh Rh Rh Rh Rh Rh Rh Rh Rh Rh Rh Rh Rh Rh Rh Rh Rh Rh Rh Rh Rh Rh Rh Rh Rh Rh Rh Rh Rh Rh Rh Rh Rh Rh Rh Rh Rh Rh Rh Rh Rh Rh Rh Rh Rh Rh Rh Rh Rh Rh Rh Rh Rh Rh Rh Rh Rh Rh Rh Rh Rh Rh Rh Rh S", "lowest_form_A": [[1.31, 0.84, 20.36], [2.65, 3.04, 20.36], [0.08, 3.1, 20.36], [-1.34, 2.33, 20.96], [-2.72, 3.17, 20.36], [-1.38, 5.37, 20.36], [-3.95, 5.43, 20.36], [-5.37, 4.66, 20.96], [5.34, 3.17, 20.36], [6.68, 5.37, 20.36], [4.11, 5.43, 20.36], [2.69, 4.66, 20.96], [1.31, 5.5, 20.36], [2.65, 7.69, 20.36], [0.08, 7.76, 20.36], [-1.34, 6.98, 20.96], [1.34, 3.87, 23.28], [0.01, 1.55, 23.28], [2.69, 1.56, 23.28], [-2.7, 6.2, 23.28], [-4.02, 3.88, 23.28], [-1.34, 3.89, 23.28], [5.37, 6.2, 23.28], [4.04, 3.88, 23.28], [6.72, 3.89, 23.28], [1.34, 8.53, 23.28], [0.01, 6.2, 23.28], [2.69, 6.22, 23.28], [-0.01, 0.01, 13.46], [1.38, 3.81, 13.78], [0.02, 1.68, 13.81], [2.56, 1.52, 13.79], [-1.36, 2.33, 14.82], [1.33, 2.33, 15.04], [-1.33, 0.86, 16.01], [-0.08, 3.04, 16.0], [-2.61, 3.05, 16.03], [0.0, -0.01, 16.91], [-1.34, 2.32, 17.41], [0.02, 1.44, 18.19], [2.77, 1.62, 18.17], [1.25, 3.92, 18.18], [1.34, 2.33, 19.24], [0.0, 0.0, 19.49], [-3.96, 2.29, 13.37], [-2.6, 6.11, 13.79], [-4.0, 3.97, 13.76], [-1.5, 3.83, 13.88], [-5.37, 4.64, 14.77], [-2.67, 4.63, 15.05], [-5.37, 3.19, 15.96], [-4.12, 5.38, 15.95], [-6.64, 5.37, 15.96], [-4.04, 2.32, 16.91], [-5.38, 4.65, 17.38], [-4.02, 3.77, 18.19], [-1.26, 3.95, 18.2], [-2.8, 6.24, 18.18], [-2.69, 4.65, 19.24], [-4.03, 2.33, 19.49], [4.03, 2.32, 13.43], [5.44, 6.1, 13.94], [4.05, 3.99, 13.79], [6.59, 3.84, 13.8], [2.66, 4.65, 14.76], [5.36, 4.67, 15.08], [2.69, 3.19, 15.95], [3.92, 5.37, 16.0], [1.42, 5.38, 15.96], [4.03, 2.32, 16.9], [2.69, 4.66, 17.38], [4.05, 3.76, 18.18], [6.8, 3.94, 18.18], [5.27, 6.24, 18.2], [5.38, 4.65, 19.24], [4.03, 2.33, 19.49], [-0.11, 4.6, 13.31], [1.42, 8.44, 13.79], [0.02, 6.28, 13.77], [2.6, 6.18, 13.78], [-1.34, 6.97, 14.78], [1.34, 6.97, 15.02], [-1.34, 5.54, 15.99], [-0.08, 7.71, 15.95], [-2.61, 7.7, 15.96], [0.0, 4.65, 16.9], [-1.35, 6.97, 17.39], [0.02, 6.1, 18.18], [2.77, 6.28, 18.19], [1.24, 8.57, 18.18], [1.34, 6.98, 19.24], [0.0, 4.66, 19.49], [-1.34, 0.8, 0.54], [-2.68, 3.1, 0.54], [-0.01, 3.1, 0.54], [0.0, 0.01, 2.72], [-1.34, 2.34, 2.74], [1.35, 2.34, 2.71], [-2.68, 1.57, 4.93], [0.01, 1.57, 4.92], [2.7, 1.57, 4.94], [-1.34, 0.8, 7.11], [-2.68, 3.13, 7.13], [0.02, 3.13, 7.11], [0.02, 0.02, 9.32], [-1.33, 2.4, 9.29], [1.34, 2.36, 9.31], [-0.04, 1.7, 11.52], [2.61, 1.53, 11.5], [-5.37, 3.12, 0.55], [-6.71, 5.43, 0.55], [-4.04, 5.43, 0.54], [-4.03, 2.34, 2.72], [-5.37, 4.67, 2.74], [-2.68, 4.67, 2.72], [-6.71, 3.89, 4.93], [-4.03, 3.9, 4.93], [-1.34, 3.9, 4.93], [-5.37, 3.14, 7.12], [-6.72, 5.46, 7.14], [-4.03, 5.46, 7.13], [-4.05, 2.38, 9.34], [-5.37, 4.69, 9.32], [-2.67, 4.68, 9.34], [-6.63, 3.87, 11.51], [-4.01, 3.99, 11.49], [2.69, 3.12, 0.54], [1.36, 5.43, 0.54], [4.02, 5.43, 0.55], [4.04, 2.34, 2.72], [2.69, 4.67, 2.74], [5.38, 4.67, 2.72], [1.35, 3.9, 4.92], [4.04, 3.9, 4.93], [6.72, 3.9, 4.94], [2.7, 3.13, 7.14], [1.35, 5.46, 7.13], [4.04, 5.45, 7.13], [4.04, 2.35, 9.34], [2.68, 4.69, 9.33], [5.38, 4.68, 9.29], [1.41, 3.85, 11.48], [4.02, 4.0, 11.52], [6.65, 3.88, 11.51], [-1.34, 5.45, 0.54], [-2.68, 7.76, 0.55], [-0.01, 7.76, 0.55], [0.0, 4.67, 2.71], [-1.34, 7.0, 2.74], [1.35, 7.0, 2.72], [-2.68, 6.22, 4.92], [0.0, 6.22, 4.93], [2.69, 6.22, 4.94], [-1.34, 5.45, 7.14], [-2.68, 7.76, 7.12], [-0.0, 7.78, 7.14], [-0.01, 4.68, 9.35], [-1.34, 6.99, 9.33], [1.34, 7.01, 9.31], [-2.57, 6.15, 11.49], [-0.01, 6.31, 11.5], [2.58, 6.19, 11.5], [-2.32, 1.44, 11.12]], "top_of_the_easiest_route_A": [[1.31, 0.84, 20.36], [2.65, 3.04, 20.36], [0.08, 3.1, 20.36], [-1.34, 2.33, 20.96], [-2.72, 3.17, 20.36], [-1.38, 5.37, 20.36], [-3.95, 5.43, 20.36], [-5.37, 4.66, 20.96], [5.34, 3.17, 20.36], [6.68, 5.37, 20.36], [4.11, 5.43, 20.36], [2.69, 4.66, 20.96], [1.31, 5.5, 20.36], [2.65, 7.69, 20.36], [0.08, 7.76, 20.36], [-1.34, 6.98, 20.96], [1.34, 3.87, 23.28], [0.01, 1.55, 23.28], [2.69, 1.56, 23.28], [-2.7, 6.2, 23.28], [-4.02, 3.88, 23.28], [-1.34, 3.89, 23.28], [5.37, 6.2, 23.28], [4.04, 3.88, 23.28], [6.72, 3.89, 23.28], [1.34, 8.53, 23.28], [0.01, 6.2, 23.28], [2.69, 6.22, 23.28], [0.01, 0.01, 13.44], [1.44, 3.8, 13.81], [0.02, 1.69, 13.79], [2.57, 1.52, 13.8], [-1.36, 2.33, 14.79], [1.34, 2.34, 15.04], [-1.33, 0.88, 16.0], [-0.09, 3.07, 15.97], [-2.6, 3.07, 16.0], [0.01, 0.01, 16.91], [-1.34, 2.33, 17.39], [0.02, 1.45, 18.19], [2.77, 1.62, 18.18], [1.24, 3.92, 18.19], [1.35, 2.33, 19.24], [0.0, 0.0, 19.49], [-4.05, 2.27, 13.39], [-2.6, 6.13, 13.8], [-3.99, 3.97, 13.78], [-1.46, 3.86, 13.79], [-5.36, 4.65, 14.78], [-2.68, 4.65, 15.04], [-5.37, 3.23, 16.0], [-4.11, 5.4, 15.95], [-6.64, 5.38, 15.96], [-4.03, 2.33, 16.92], [-5.37, 4.65, 17.39], [-4.01, 3.78, 18.19], [-1.26, 3.95, 18.19], [-2.79, 6.24, 18.18], [-2.69, 4.66, 19.24], [-4.03, 2.33, 19.49], [4.03, 2.35, 13.46], [5.42, 6.13, 13.91], [4.06, 4.02, 13.82], [6.6, 3.87, 13.8], [2.69, 4.67, 14.81], [5.37, 4.69, 15.06], [2.69, 3.2, 15.97], [3.94, 5.37, 16.04], [1.41, 5.38, 16.0], [4.03, 2.33, 16.91], [2.69, 4.66, 17.4], [4.05, 3.77, 18.2], [6.8, 3.95, 18.19], [5.28, 6.25, 18.2], [5.38, 4.66, 19.24], [4.03, 2.33, 19.49], [0.01, 4.67, 13.43], [1.44, 8.45, 13.79], [0.04, 6.34, 13.79], [2.58, 6.21, 13.94], [-1.34, 7.0, 14.78], [1.36, 6.98, 15.06], [-1.33, 5.54, 15.96], [-0.08, 7.72, 15.97], [-2.6, 7.71, 15.97], [-0.0, 4.66, 16.92], [-1.34, 6.99, 17.39], [0.02, 6.1, 18.19], [2.77, 6.28, 18.2], [1.24, 8.58, 18.19], [1.34, 6.98, 19.24], [0.0, 4.66, 19.49], [-1.34, 0.78, 0.54], [-2.68, 3.09, 0.54], [-0.02, 3.1, 0.54], [0.0, -0.0, 2.72], [-1.34, 2.32, 2.73], [1.34, 2.33, 2.7], [-2.69, 1.55, 4.92], [-0.01, 1.55, 4.92], [2.68, 1.54, 4.91], [-1.35, 0.78, 7.11], [-2.71, 3.09, 7.14], [-0.0, 3.1, 7.12], [0.02, 0.0, 9.33], [-1.4, 2.34, 9.31], [1.35, 2.34, 9.28], [0.02, 1.66, 11.49], [2.6, 1.57, 11.49], [-5.37, 3.11, 0.54], [-6.71, 5.42, 0.54], [-4.04, 5.42, 0.54], [-4.03, 2.32, 2.71], [-5.38, 4.65, 2.72], [-2.69, 4.65, 2.7], [-6.72, 3.87, 4.92], [-4.03, 3.87, 4.92], [-1.35, 3.87, 4.93], [-5.36, 3.09, 7.13], [-6.72, 5.42, 7.12], [-4.04, 5.4, 7.13], [-5.36, 4.61, 9.3], [-2.71, 4.64, 9.31], [-6.6, 3.83, 11.47], [-4.03, 4.09, 11.5], [-1.44, 3.86, 11.49], [2.69, 3.11, 0.54], [1.35, 5.42, 0.54], [4.02, 5.43, 0.54], [4.03, 2.33, 2.72], [2.68, 4.65, 2.72], [5.37, 4.65, 2.7], [1.35, 3.87, 4.92], [4.03, 3.87, 4.91], [6.71, 3.88, 4.92], [2.7, 3.08, 7.1], [1.34, 5.43, 7.11], [4.02, 5.43, 7.1], [4.03, 2.31, 9.31], [2.68, 4.65, 9.22], [5.36, 4.63, 9.2], [1.42, 3.93, 11.45], [4.0, 3.92, 11.45], [6.64, 3.96, 11.48], [-1.34, 5.44, 0.54], [-2.68, 7.75, 0.54], [-0.01, 7.75, 0.54], [-0.01, 4.65, 2.72], [-1.34, 6.98, 2.72], [1.34, 6.98, 2.7], [-2.69, 6.19, 4.9], [0.0, 6.21, 4.91], [2.68, 6.21, 4.91], [-1.34, 5.42, 7.12], [-2.69, 7.72, 7.08], [-0.01, 7.76, 7.12], [-0.01, 4.65, 9.33], [-1.33, 6.97, 9.3], [1.36, 6.98, 9.26], [-2.59, 6.25, 11.49], [0.02, 6.32, 11.47], [3.06, 6.34, 11.11], [-2.72, 1.4, 10.96]]}, "run_times": ["search for forms and paths on the learned potential PET-MAD, 37 runs (107 to 165 atoms): 2 to 3,064 s each on 8 vCPUs (AMD EPYC, Intel Xeon).", "search for forms and paths on the learned potential PET-MAD, 2 runs (163 to 165 atoms): 1,908 to 4,042 s each on 16 vCPUs (Intel Xeon).", "r²SCAN relaxations of forms, paths and saddles in the DFT code, 41 runs (163 to 165 atoms): 185 to 2,332 s each on 16 vCPUs (AMD EPYC, Intel Xeon).", "r²SCAN single point, with a search for lower electronic states, in the DFT code, 24 runs (107 to 165 atoms): 39 to 172 s each on one H100.", "PBEsol stresses of the perfect crystal, for its lattice, in the DFT code (1 atoms): 6 s on 16 vCPUs (AMD EPYC).", "PBEsol single point, with a search for lower electronic states, in the DFT code, 14 runs (107 to 165 atoms): 22 to 48 s each on one H100.", "RPBE stresses of the perfect crystal, for its lattice, in the DFT code (1 atoms): 5 s on 16 vCPUs (AMD EPYC).", "RPBE single point, with a search for lower electronic states, in the DFT code, 14 runs (107 to 165 atoms): 24 to 42 s each on one H100.", "r²SCAN single point, with a search for lower electronic states, in the DFT code, in which at least one calculation stopped for want of memory, 11 runs (163 atoms): 2,063 to 5,912 s each on 16 vCPUs (AMD EPYC, AMD EPYC 9755, Intel Xeon).", "r²SCAN single point, with a search for lower electronic states, in the DFT code, 2 runs (108 to 164 atoms): 37 to 96 s each on one H200.", "PBEsol single point, with a search for lower electronic states, in the DFT code (164 atoms): 34 s on one H200.", "RPBE single point, with a search for lower electronic states, in the DFT code (164 atoms): 40 s on one H200.", "r²SCAN relaxations of forms, paths and saddles in the DFT code, 19 runs (107 to 109 atoms): 112 to 4,063 s each on 8 vCPUs (AMD EPYC, Intel Xeon).", "r²SCAN single point, with a search for lower electronic states, in the DFT code (108 atoms): 657 s on 16 vCPUs (Intel Xeon)."]}